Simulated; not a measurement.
{"material": "R3m BaTiO₃(11-20) on I4/mmm Ba₂SnO₄(001)", "family": "junctions of semiconductors and insulators", "design": {"substrate": "Ba2SnO4", "film": "BaTiO3 R3m", "fit": 1}, "method": "One abrupt interface between two stoichiometric slabs in vacuum, at 0 K, with the film strained to the substrate. Indices are on the axes of each space group's standard setting. Each crystal was relaxed beforehand in r²SCAN+rVV10 in VASP. The learned potential PET-MAD ranked its faces and endings, and with D3 chose the arrangement, and but for magnetic metals and some other magnets set the film's thinning and inner displacements and each slab's far face, which DFT holds as they are. r²SCAN+rVV10 in our DFT code (PAW, 480 eV, dipole correction) relaxed up to 6 Å on each side of the interface, and the same atoms of each slab alone, for up to three pairs of endings. The values are those of the pair with the highest work of separation less the cost of its two cuts, which is the potential's less what the bare slabs gain in DFT. Band edges are those of the unstrained bulk crystals in HSE06, plus any spin–orbit shift from r²SCAN in VASP, lined up by the atoms' potentials in each slab's middle, and followed to the interface along any field there.", "check_against_measurements": {"summary": "The valence offsets were compared with published measurements on 103 pairs, whatever face was measured, and the conduction offsets on 40, many of them derived from measured gaps. They were 0.91 and 0.93 eV off (root mean square). Half of the valence offsets were within 0.38 eV, but 19 missed by over 1 eV, and the worst by 3.9 eV. Sorted afterwards, those with a face that is said to be made neutral by a partly filled plane, or with a warning of a field, did no better than predicting no change, and those with a gap of over 6 eV were about 1.2 eV off. The work and the dipole are unchecked. About a fifth of the library was added after this comparison: most of its magnets, ordered alloys and semimetals, every crystal of over 24 atoms, and those with Pr, Nd or a noble gas.", "properties": {"valence offset": {"bar": "missed, with a mean error in a change of 0.92 eV, against a bar of 0.35 and 1.76 for predicting no change", "least_change_taken_as_resolved": "0.95 eV"}, "conduction offset": {"bar": "missed, with a mean error in a change of 0.70 eV, against a bar of 0.35 and 1.42 for predicting no change", "least_change_taken_as_resolved": "0.95 eV"}}}, "known_limit": "Our DFT code often warns that a k-mesh, which is shifted off Γ, lacks the crystal's symmetry. For 107 bulk crystals with that warning, the HSE06 gaps were within 0.1 eV of VASP's. Its effect on the slabs is untested.", "warnings": ["Nothing tests how far the two crystals would react in time, or whether this interface could be grown. Other faces, endings or oxygen contents can give very different values."], "caution": "Some of these results are doubtful; see the notes after them.", "substrate": {"formula": "Ba2SnO4", "space_group": "I4/mmm", "lattice_lengths_A": [4.144, 4.144, 13.277], "face": "(001)", "cells_in_the_ending": 1, "outer_planes_before_relaxing": "BaO, SnO₂ at 2.1 Å", "on_the_relaxed_bare_face": "each element's outermost atom lies at a depth of 0.0 Å for O, 0.1 Å for Ba and 2.0 Å for Sn", "hse06_gap_eV": 4.42, "r2scan_rvv10_gap_without_spin_orbit_coupling_eV": 3.47, "spin_orbit_coupling_included": true, "bare_ionisation_energy_eV": 4.86, "bare_electron_affinity_eV": 0.44}, "film": {"formula": "BaTiO3", "space_group": "R3m", "lattice_lengths_A": [5.654, 5.654, 6.944], "face": "(11-20)", "cells_in_the_ending": 1, "outer_planes_before_relaxing": "O, BaTiO at 1.4 Å, O₂ at 2.8 Å (the cut goes through a plane of O₂, and leaves it partly filled, with O)", "on_the_relaxed_bare_face": "each element's outermost atom lies at a depth of 0.0 Å for O, 1.1 Å for Ba and 1.2 Å for Ti", "note": "The lattice lengths are the unstrained crystal's, and the bare levels the strained film's.", "hse06_gap_eV": 3.67, "r2scan_rvv10_gap_without_spin_orbit_coupling_eV": 2.6, "spin_orbit_coupling_included": true, "bare_ionisation_energy_eV": 6.98, "bare_electron_affinity_eV": 3.32}, "fit": "3 cells of BaTiO₃(11-20) on 4 of Ba₂SnO₄(001), with [1-102] along [1-10], in 68.7 Å² and 189 atoms; the film is strained by +3.5% and −2.4% in the plane and +0.7% along its normal", "values": {"valence_offset_eV": -1.1, "conduction_offset_eV": -1.86, "work_of_separation_J_per_m2": 0.54, "shortest_distance_across_A": 2.67, "interface_dipole_eV": 1.02, "alignment": "staggered (type II), with the lower conduction edge in BaTiO₃ and the higher valence edge in Ba₂SnO₄"}, "standard_errors": {}, "definitions": {"valence_offset_eV": "The film's valence edge less the substrate's.", "conduction_offset_eV": "The film's conduction edge less the substrate's.", "work_of_separation_J_per_m2": "The energy to part the interface into two relaxed slabs, with the film still strained.", "shortest_distance_across_A": "The shortest distance between an atom of the substrate and one of the film.", "interface_dipole_eV": "How far joining raises the film's levels against the substrate's, from where a common vacuum level puts them."}, "search": ["the learned potential PET-MAD, with D3's dispersion, relaxed 32 placings, and has a work of separation of 0.60 J/m² for this one", "Ba₂SnO₄ ends, before relaxing and in one cell of its face, in BaO, SnO₂ at 2.1 Å", "BaTiO₃ ends, before relaxing and in one cell of its face, in O, BaTiO at 1.4 Å, O₂ at 2.8 Å (the cut goes through a plane of O₂, and leaves it partly filled, with O)"], "other_endings": [], "bonding": "shortest distance across 2.67 Å (O–Ba, the film's atom first); contacts within 1.17 times their covalent radii and 0.7 Å of both atoms' shortest: O–Ba 10.2 per nm² at 2.67–3.28 Å, Ba–O 2.9 per nm² at 2.83 Å, Ba–Ba 1.5 per nm² at 3.53 Å", "structure": {"cell_A": [[4.144, 4.144, 0.0], [-8.288, 8.288, 0.0], [0.0, 0.0, 53.76]], "symbols": "O Ba Sn O O Ba O O Ba Sn O O Ba O O Ba Sn O O Ba O O Ba Sn O O Ba O O Ba Sn O O Ba O O Ba Sn O O Ba O O Ba Sn O O Ba O O Ba Sn O O Ba O O Ba Sn O O Ba O O Ba Sn O O Ba O O Ba Sn O O Ba O O Ba Sn O O Ba O O Ba Ti O O O Ba Ti O O O Ba Ti O O O Ba Ti O O O Ba Ti O O O Ba Ti O O O Ba Ti O O O Ba Ti O O O Ba Ti O O O Ba Ti O O O Ba Ti O O O Ba Ti O O O Ba Ti O O O Ba Ti O O O Ba Ti O O O Ba Ti O O O Ba Ti O O O Ba Ti O O O Ba Ti O O O Ba Ti O O O Ba Ti O O", "substrate_atoms": 84, "positions_from_the_learned_potential_A": [[-0.0, 8.29, 7.44], [-2.07, 6.22, 7.54], [-0.0, 8.29, 9.48], [-2.07, 4.14, 9.48], [-4.15, 6.22, 9.48], [-2.08, 6.22, 11.42], [-4.14, 4.15, 11.55], [-2.07, 6.22, 14.04], [-4.14, 4.14, 14.17], [-2.07, 6.22, 16.11], [-4.14, 6.22, 16.11], [-2.07, 4.14, 16.11], [-0.0, 8.29, 18.06], [-2.07, 6.22, 18.19], [-4.07, 4.21, 20.65], [-2.09, 6.2, 20.77], [-0.01, 8.27, 22.72], [-2.06, 4.12, 22.79], [-4.16, 6.22, 22.8], [-2.06, 6.23, 24.52], [-0.14, 8.13, 24.75], [-4.15, 8.29, 7.44], [-6.22, 6.22, 7.54], [-4.15, 8.29, 9.48], [-2.07, 8.29, 9.48], [-4.15, 10.36, 9.48], [-2.08, 10.36, 11.42], [-4.14, 8.29, 11.55], [-6.22, 6.22, 14.04], [-4.14, 8.29, 14.17], [-6.22, 6.22, 16.11], [-4.14, 10.36, 16.11], [-2.07, 8.29, 16.11], [-4.14, 8.29, 18.06], [-6.22, 6.22, 18.19], [-4.23, 8.24, 20.68], [-6.2, 6.24, 20.81], [-4.12, 8.3, 22.76], [-2.07, 8.28, 22.57], [-4.14, 10.34, 22.67], [-6.16, 6.25, 24.74], [-3.88, 8.35, 24.85], [4.14, 4.15, 7.44], [-6.22, 10.36, 7.54], [4.14, 4.14, 9.48], [-6.22, 8.29, 9.48], [-0.0, 2.07, 9.48], [2.07, 2.07, 11.42], [-0.0, 0.0, 11.55], [2.07, 2.07, 14.04], [0.0, 0.0, 14.17], [2.07, 2.07, 16.11], [0.0, 2.07, 16.11], [-6.22, 8.29, 16.11], [4.14, 4.14, 18.06], [2.07, 2.07, 18.19], [-8.23, 8.35, 20.72], [-6.23, 10.34, 20.82], [-4.16, 12.41, 22.79], [-6.2, 8.3, 22.9], [0.02, 2.09, 22.9], [-6.26, 10.31, 24.7], [-4.32, 12.25, 24.79], [-0.0, 4.15, 7.44], [-2.07, 2.07, 7.54], [-0.0, 4.14, 9.48], [2.07, 4.14, 9.48], [-0.0, 6.22, 9.48], [2.07, 6.22, 11.42], [-0.0, 4.15, 11.55], [-2.07, 2.07, 14.04], [0.0, 4.14, 14.17], [-2.07, 2.07, 16.11], [0.0, 6.22, 16.11], [2.07, 4.14, 16.11], [-0.0, 4.14, 18.06], [-2.07, 2.07, 18.19], [-0.03, 4.05, 20.68], [-2.04, 2.08, 20.81], [0.02, 4.17, 22.76], [2.06, 4.15, 22.68], [0.0, 6.21, 22.57], [-2.04, 2.13, 24.73], [0.06, 4.4, 24.85], [-5.69, 8.13, 46.32], [2.22, 2.22, 45.22], [-6.58, 7.24, 45.13], [4.14, 4.14, 45.22], [-5.81, 8.0, 43.69], [-3.79, 10.02, 43.75], [0.13, 0.13, 42.29], [-4.63, 9.19, 42.33], [-6.16, 10.41, 42.33], [-3.76, 10.05, 40.92], [-5.83, 7.98, 40.84], [2.2, 2.21, 39.46], [-6.72, 7.11, 39.46], [-8.23, 8.33, 39.46], [-5.83, 7.98, 38.08], [-3.76, 10.05, 38.0], [0.13, 0.14, 36.61], [-4.64, 9.19, 36.61], [-6.16, 10.4, 36.61], [-3.76, 10.05, 35.23], [-5.83, 7.98, 35.15], [2.2, 2.21, 33.76], [-6.72, 7.11, 33.76], [-8.23, 8.33, 33.76], [-5.83, 7.98, 32.39], [-3.73, 10.05, 32.26], [0.12, 0.12, 31.01], [-4.59, 9.14, 30.9], [-6.14, 10.43, 30.87], [-3.74, 9.96, 29.44], [-5.8, 8.0, 29.55], [-6.09, 10.48, 28.23], [-6.68, 7.2, 28.21], [-4.22, 12.35, 28.26], [-6.01, 8.12, 26.89], [-0.17, 2.6, 46.32], [-0.54, 4.99, 45.22], [-1.06, 1.71, 45.13], [1.38, 6.9, 45.22], [-0.29, 2.48, 43.69], [1.73, 4.5, 43.75], [-2.64, 2.89, 42.29], [0.89, 3.67, 42.33], [-0.64, 4.88, 42.33], [1.77, 4.52, 40.92], [-0.31, 2.45, 40.84], [-0.56, 4.97, 39.46], [-1.19, 1.59, 39.46], [-2.7, 2.8, 39.46], [-0.31, 2.45, 38.08], [1.76, 4.53, 38.0], [-2.63, 2.9, 36.61], [0.88, 3.66, 36.61], [-0.63, 4.87, 36.61], [1.77, 4.52, 35.23], [-0.31, 2.45, 35.15], [-0.56, 4.97, 33.76], [-1.19, 1.59, 33.76], [-2.7, 2.8, 33.76], [-0.3, 2.45, 32.39], [1.77, 4.54, 32.26], [-2.66, 2.9, 30.93], [0.85, 3.7, 30.9], [-0.66, 4.86, 30.9], [1.67, 4.55, 29.44], [-0.28, 2.48, 29.56], [-0.42, 4.87, 27.61], [-1.08, 1.61, 28.21], [-2.73, 2.77, 27.88], [-0.16, 2.29, 26.89], [-2.93, 5.36, 46.32], [-3.31, 7.75, 45.22], [-3.82, 4.47, 45.13], [-1.39, 9.67, 45.22], [-3.05, 5.24, 43.69], [-1.03, 7.26, 43.75], [-5.4, 5.66, 42.29], [-1.87, 6.43, 42.33], [-3.4, 7.65, 42.33], [-1.0, 7.29, 40.92], [-3.07, 5.22, 40.84], [-3.32, 7.73, 39.46], [-3.95, 4.35, 39.46], [-5.47, 5.56, 39.46], [-3.07, 5.22, 38.08], [-1.0, 7.29, 38.0], [-5.4, 5.66, 36.61], [-1.88, 6.42, 36.61], [-3.39, 7.64, 36.61], [-1.0, 7.29, 35.23], [-3.07, 5.22, 35.15], [-3.32, 7.73, 33.76], [-3.95, 4.35, 33.76], [-5.47, 5.56, 33.76], [-3.09, 5.19, 32.39], [-1.0, 7.28, 32.17], [-5.38, 5.62, 30.93], [-1.87, 6.42, 30.76], [-3.42, 7.62, 30.9], [-1.08, 7.21, 29.33], [-3.13, 5.16, 29.53], [-3.42, 7.86, 27.61], [-3.82, 4.47, 28.03], [-5.52, 5.55, 27.88], [-2.83, 5.45, 26.95]], "relaxed_positions_A": [[-0.0, 8.29, 7.44], [-2.07, 6.22, 7.54], [-0.0, 8.29, 9.48], [-2.07, 4.14, 9.48], [-4.15, 6.22, 9.48], [-2.08, 6.22, 11.42], [-4.14, 4.15, 11.55], [-2.07, 6.22, 14.04], [-4.14, 4.14, 14.17], [-2.07, 6.22, 16.11], [-4.14, 6.22, 16.11], [-2.07, 4.14, 16.11], [0.0, 8.29, 18.06], [-2.07, 6.22, 18.19], [-4.07, 4.22, 20.66], [-2.09, 6.2, 20.77], [-0.01, 8.28, 22.72], [-2.06, 4.13, 22.8], [-4.16, 6.22, 22.8], [-2.05, 6.23, 24.52], [-0.14, 8.15, 24.76], [-4.15, 8.29, 7.44], [-6.22, 6.22, 7.54], [-4.15, 8.29, 9.48], [-2.07, 8.29, 9.48], [-4.15, 10.36, 9.48], [-2.08, 10.36, 11.42], [-4.14, 8.29, 11.55], [-6.22, 6.22, 14.04], [-4.14, 8.29, 14.17], [-6.22, 6.22, 16.11], [-4.14, 10.36, 16.11], [-2.07, 8.29, 16.11], [-4.14, 8.29, 18.06], [-6.22, 6.22, 18.19], [-4.23, 8.24, 20.69], [-6.21, 6.25, 20.81], [-4.12, 8.3, 22.76], [-2.07, 8.29, 22.59], [-4.14, 10.34, 22.69], [-6.14, 6.24, 24.73], [-3.88, 8.33, 24.86], [4.14, 4.15, 7.44], [-6.22, 10.36, 7.54], [4.14, 4.14, 9.48], [-6.22, 8.29, 9.48], [-0.0, 2.07, 9.48], [2.07, 2.07, 11.42], [-0.0, 0.0, 11.55], [2.07, 2.07, 14.04], [0.0, 0.0, 14.17], [2.07, 2.07, 16.11], [0.0, 2.07, 16.11], [-6.22, 8.29, 16.11], [4.14, 4.14, 18.06], [2.07, 2.07, 18.19], [-8.23, 8.35, 20.74], [-6.23, 10.34, 20.82], [-4.17, 12.4, 22.8], [-6.2, 8.3, 22.9], [0.01, 2.09, 22.9], [-6.28, 10.3, 24.71], [-4.31, 12.26, 24.8], [-0.0, 4.15, 7.44], [-2.07, 2.07, 7.54], [-0.0, 4.14, 9.48], [2.07, 4.14, 9.48], [-0.0, 6.22, 9.48], [2.07, 6.22, 11.42], [-0.0, 4.15, 11.55], [-2.07, 2.07, 14.04], [0.0, 4.14, 14.17], [-2.07, 2.07, 16.11], [0.0, 6.22, 16.11], [2.07, 4.14, 16.11], [0.0, 4.14, 18.06], [-2.07, 2.07, 18.19], [-0.04, 4.05, 20.69], [-2.04, 2.08, 20.81], [0.02, 4.17, 22.76], [2.05, 4.14, 22.69], [0.0, 6.22, 22.59], [-2.05, 2.14, 24.73], [0.05, 4.4, 24.86], [-5.7, 8.12, 46.31], [2.21, 2.21, 45.21], [-6.59, 7.23, 45.12], [4.13, 4.13, 45.21], [-5.82, 7.99, 43.67], [-3.8, 10.01, 43.73], [0.12, 0.12, 42.27], [-4.64, 9.18, 42.32], [-6.17, 10.4, 42.31], [-3.77, 10.04, 40.91], [-5.84, 7.97, 40.83], [2.19, 2.2, 39.44], [-6.73, 7.1, 39.44], [-8.24, 8.32, 39.44], [-5.84, 7.97, 38.06], [-3.77, 10.04, 37.98], [0.12, 0.13, 36.6], [-4.65, 9.18, 36.6], [-6.17, 10.39, 36.6], [-3.77, 10.04, 35.21], [-5.84, 7.97, 35.14], [2.19, 2.2, 33.75], [-6.73, 7.1, 33.75], [-8.24, 8.32, 33.75], [-5.83, 7.97, 32.38], [-3.74, 10.04, 32.26], [0.12, 0.11, 30.99], [-4.6, 9.14, 30.89], [-6.14, 10.43, 30.87], [-3.74, 9.96, 29.44], [-5.81, 8.01, 29.55], [-6.09, 10.48, 28.23], [-6.68, 7.2, 28.2], [-4.22, 12.35, 28.25], [-6.01, 8.14, 26.89], [-0.18, 2.59, 46.31], [-0.55, 4.98, 45.21], [-1.07, 1.7, 45.12], [1.37, 6.89, 45.21], [-0.3, 2.47, 43.67], [1.72, 4.49, 43.73], [-2.65, 2.88, 42.27], [0.88, 3.66, 42.32], [-0.65, 4.88, 42.31], [1.76, 4.52, 40.91], [-0.32, 2.45, 40.83], [-0.57, 4.96, 39.44], [-1.2, 1.58, 39.44], [-2.71, 2.79, 39.44], [-0.32, 2.44, 38.06], [1.75, 4.52, 37.98], [-2.64, 2.89, 36.6], [0.87, 3.65, 36.6], [-0.64, 4.86, 36.6], [1.76, 4.52, 35.21], [-0.32, 2.45, 35.14], [-0.57, 4.96, 33.75], [-1.2, 1.58, 33.75], [-2.71, 2.79, 33.75], [-0.31, 2.45, 32.38], [1.76, 4.54, 32.27], [-2.67, 2.89, 30.91], [0.85, 3.69, 30.89], [-0.67, 4.86, 30.9], [1.68, 4.55, 29.45], [-0.28, 2.48, 29.55], [-0.42, 4.86, 27.61], [-1.08, 1.61, 28.2], [-2.73, 2.78, 27.88], [-0.15, 2.28, 26.89], [-2.94, 5.36, 46.31], [-3.32, 7.74, 45.21], [-3.83, 4.46, 45.12], [-1.4, 9.66, 45.21], [-3.06, 5.23, 43.67], [-1.04, 7.25, 43.73], [-5.41, 5.65, 42.27], [-1.88, 6.42, 42.32], [-3.41, 7.64, 42.31], [-1.01, 7.28, 40.91], [-3.08, 5.21, 40.83], [-3.33, 7.72, 39.44], [-3.96, 4.34, 39.44], [-5.48, 5.55, 39.44], [-3.08, 5.21, 38.06], [-1.01, 7.28, 37.98], [-5.41, 5.65, 36.6], [-1.89, 6.41, 36.6], [-3.4, 7.63, 36.6], [-1.01, 7.28, 35.21], [-3.08, 5.21, 35.14], [-3.33, 7.72, 33.75], [-3.96, 4.34, 33.75], [-5.48, 5.55, 33.75], [-3.1, 5.18, 32.39], [-1.01, 7.28, 32.18], [-5.39, 5.61, 30.91], [-1.88, 6.41, 30.76], [-3.43, 7.62, 30.9], [-1.08, 7.21, 29.33], [-3.13, 5.15, 29.54], [-3.42, 7.86, 27.61], [-3.81, 4.47, 28.02], [-5.51, 5.56, 27.88], [-2.82, 5.47, 26.96]], "largest_force_eV_per_A": 0.009}, "notes_on_the_results": {"warnings": ["In the slab of BaTiO₃, the elements' potentials have shifted from the bulk's by amounts that differ by 0.32 eV, and their mean places its edges.", "BaTiO₃'s bare levels, and so the dipole, are those of its partly filled plane, and may be far from a real surface's. So may the line-up, where the crystals hardly bond."]}, "run_times": ["structure search with the learned potential PET-MAD and D3 (189 atoms): 555 s on 16 vCPUs (AMD EPYC).", "r²SCAN+rVV10 potentials and edges of a bulk crystal in our DFT code, 2 runs (5 to 7 atoms): 5 to 8 s each on 16 vCPUs (AMD EPYC, Intel Xeon).", "HSE06 band edges of a bulk crystal in our DFT code, 2 runs (5 to 7 atoms): 6 to 8 s each on 16 vCPUs (AMD EPYC, Intel Xeon).", "r²SCAN+rVV10 relaxation of a slab in our DFT code, 3 runs (84 to 189 atoms): 53 to 968 s each on 16 vCPUs (AMD EPYC).", "r²SCAN+rVV10 single point of a slab in our DFT code, 3 runs (84 to 189 atoms): 51 to 221 s each on 16 vCPUs (AMD EPYC, Intel Xeon)."]}